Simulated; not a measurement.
{"subject": "Diffusion of B along the coincidence interface of Rh(111) with bcc Ta(110)", "series": ["Solutes and the host's own atoms diffusing along the coincidence interface of Rh(111) with bcc Ta(110), in which the moving element changes", "Diffusion of B along interfaces of Rh (fcc), in which the liner or cap changes"], "method": "Plane-wave PAW r²SCAN, at a cutoff of 450 eV, with no spin–orbit coupling, zero-point energy, tunnelling or entropy. The periodic cell has 124 sites and one defect, 8.1 Å from its images. Its size is fixed, as are the atoms at its second interface, 15.5 Å away through the Rh and 9.4 Å on the other side. The perfect crystal's cell has 108 sites, and meshes that are about as dense. A learned potential proposed the defect's forms and the hops between them, some of several atoms at once, from 4.5 Å into the Rh, where heights are negative, to 1.0 Å beyond the interface. The guest wasn't tried on the sites of the Ta or inside that, where it may lie lower. An optimiser of ours then relaxed on r²SCAN's forces the forms that might be lowest, and the forms and saddles of the lowest routes, aiming at 0.03 eV/Å, on 5 k-points and with a Gaussian smearing of 0.25 eV. Those runs had no spin. Hops in which atoms pass from site to site in a ring round the cell were left out. Each relaxed hop was traced from end to end, in steps that move no atom by more than about 1 Å, so a short one may have no points but its ends and its top. No frequencies were calculated. Each energy is a single point on 32 k-points, with a search for lower electronic states, extrapolated from a smearing of 0.15 eV. There the program solves a few k-points and interpolates to the rest, and the search's trials take a coarser mesh. The other methods are such single points on r²SCAN's deciding structures, on 32 k-points, scaled to their own volume of Rh: PBEsol (360 eV, lengths × 0.9943) and RPBE (360 eV, lengths × 1.0142). Lengths, charges and moments are r²SCAN's. A route is a chain of hops that carries B on without end, at least partly along the named direction, and its migration barrier is its highest point over that defect's lowest form. Each activation energy counts from the lowest state in its own cell, so where the interface binds the mover it can have a higher one than the crystal and still carry more. An activation energy adds the cost of forming that defect from the lowest state of B in the same cell, with the host's atoms taken from or given to the perfect crystal. B was made to travel only as an interstitial.", "known_errors": "In random cases without a gap, a second search, twice as hard and on another potential, changed the easiest direction's value by 0.03 eV on average (2% of the mean value), and by over 0.1 eV in 4 of 32, and the other direction's by 0.02 eV on average (1% of the mean value), and by over 0.1 eV in 3 of 32. In tests, mostly of metals' grain boundaries, a new search in a cell of about twice the area changed the easiest direction's value by 0.15 eV on average (8% of the mean value), and by over 0.1 eV in 7 of 12, and the other direction's by 0.13 eV on average (6% of the mean value), and by over 0.1 eV in 3 of 11. One ordered boundary or interface at 0 K isn't a real one, which is more disordered and has many routes.", "lab_check": "This sort missed its lab check, of activation energies along wires' interfaces. Differences between liners or caps were off by 0.39 eV, or 128% of their measured size. Real liners and caps are often amorphous, and ours are crystals.", "clean_interface": {"method": "r²SCAN", "surface_cells_of_wire_and_partner": [6, 5], "angle_between_their_shortest_lattice_vectors_deg": 19.5, "wire_strain_percent": 0, "partner_principal_strains_percent": [-0.4, -2.4], "wire_thickness_A": 15.5, "partner_thickness_A": 9.3, "wire_atoms_in_a_full_layer": 12, "wire_atoms_added_at_the_interface": 0, "wires_outer_layers": [{"atoms": 12, "spacing_from_the_partners_first_layer_A": 2.26}], "pairs_across_the_interface": {"Rh-Ta": {"shortest_A": 2.46, "within_3.74_A": {"pairs_per_nm2": 56.0, "mean_A": 2.99}}}, "work_of_separation_J_m2": 5.4, "work_of_parting_one_layer_within_the_wire_J_m2": 3.47, "found_by": "learned potentials' searches over translations and the number of the wire's atoms, with the lowest forms relaxed in r²SCAN. The orientation and termination were chosen, and the interface was kept sharp."}, "in_the_perfect_crystal": [{"defect": "B on a site", "searched": {"PET-MAD": {"starts": 5, "forms": 1}, "r²SCAN": {"forms": 1}}, "forms": [{"form": "A", "B": {"neighbours_A": {"Rh": [2.03, 2.03, 2.03, 2.03]}, "next_atom_beyond_those_A": 2.49, "Voronoi_volume_A3": 12.1, "from_the_nearest_Rh_site_A": 1.3, "Bader_charge_e": 0.33}, "over_the_lowest_form_eV": {"r²SCAN": 0.0}}], "lowest_form_over_the_lowest_state_of_B_here_eV": {"r²SCAN": 1.23, "PBEsol": 1.35, "RPBE": 1.25}}, {"defect": "B as an interstitial", "searched": {"PET-MAD": {"starts": 23, "forms": 2, "paths": 8}, "r²SCAN": {"forms": 2, "paths": 1, "further_tops_looked_at": 4}}, "forms": [{"form": "A", "B": {"neighbours_A": {"Rh": [2.03, 2.03, 2.03, 2.03, 2.03, 2.03]}, "next_atom_beyond_those_A": 3.32, "Voronoi_volume_A3": 8.3, "Bader_charge_e": 0.31}, "over_the_lowest_form_eV": {"r²SCAN": 0.0}}], "lowest_form_over_the_lowest_state_of_B_here_eV": {"r²SCAN": 0.0, "PBEsol": 0.0, "RPBE": 0.0}, "main_hops": [{"hop": 1, "between_forms": ["A", "A"], "atoms_that_move_A": [["B", 2.69]], "B_at_the_top": {"neighbours_A": {"Rh": [1.88, 1.88, 1.88, 1.98]}, "next_atom_beyond_those_A": 2.97, "Voronoi_volume_A3": 10.0, "Bader_charge_e": 0.87}, "top_over_its_two_ends_eV": {"r²SCAN": [2.17, 2.17]}, "top_over_the_lowest_form_eV": {"r²SCAN": 2.17}}], "lowest_route_in_any_direction": {"hops_in_a_repeat": 1, "repeat_A": 2.69, "highest_hop": 1, "migration_barrier_eV": {"r²SCAN": 2.17, "PBEsol": 2.31, "RPBE": 2.04}}}], "at_the_interface": [{"defect": "B on a site", "searched": {"PET-MAD": {"starts": 28, "forms": 12}, "r²SCAN": {"forms": 2}}, "forms": [{"form": "A", "B": {"height_A": -1.66, "neighbours_A": {"Rh": [2.16, 2.2, 2.26, 2.31, 2.37, 2.5, 2.57], "Ta": [2.51]}, "next_atom_beyond_those_A": 2.94, "Voronoi_volume_A3": 10.9, "from_the_nearest_Rh_site_A": 0.64, "Bader_charge_e": -0.08}, "over_the_lowest_form_eV": {"r²SCAN": 0.0}}], "lowest_form_over_the_lowest_state_of_B_here_eV": {"r²SCAN": 0.87, "PBEsol": 0.79, "RPBE": 0.94}}, {"defect": "B as an interstitial", "searched": {"PET-MAD": {"starts": 124, "forms": 27, "paths": 421}, "r²SCAN": {"forms": 13, "paths": 10, "further_tops_looked_at": 19}}, "forms": [{"form": "A", "B": {"height_A": -2.25, "neighbours_A": {"Rh": [2.02, 2.03, 2.04, 2.06, 2.06, 2.08]}, "next_atom_beyond_those_A": 3.23, "Voronoi_volume_A3": 8.6, "Bader_charge_e": 0.24}, "over_the_lowest_form_eV": {"r²SCAN": 0.0}}, {"form": "B", "B": {"height_A": -2.29, "neighbours_A": {"Rh": [2.01, 2.02, 2.03, 2.05, 2.05, 2.06]}, "next_atom_beyond_those_A": 3.25, "Voronoi_volume_A3": 8.5, "Bader_charge_e": 0.27}, "over_the_lowest_form_eV": {"r²SCAN": 0.12}}, {"form": "C", "B": {"height_A": -2.26, "neighbours_A": {"Rh": [2.02, 2.02, 2.03, 2.06, 2.06, 2.06]}, "next_atom_beyond_those_A": 3.27, "Voronoi_volume_A3": 8.5, "Bader_charge_e": 0.25}, "over_the_lowest_form_eV": {"r²SCAN": 0.16}}, {"form": "D", "B": {"height_A": -2.29, "neighbours_A": {"Rh": [1.98, 2.01, 2.05, 2.05, 2.07, 2.08]}, "next_atom_beyond_those_A": 3.22, "Voronoi_volume_A3": 8.5, "Bader_charge_e": 0.27}, "over_the_lowest_form_eV": {"r²SCAN": 0.32}}, {"form": "E", "B": {"height_A": -0.15, "neighbours_A": {"Rh": [1.95, 1.98, 2.08], "Ta": [2.22, 2.28, 2.29]}, "next_atom_beyond_those_A": 3.05, "Voronoi_volume_A3": 9.8, "Bader_charge_e": -0.36}, "over_the_lowest_form_eV": {"r²SCAN": 0.57}}, {"form": "F", "B": {"height_A": -0.02, "neighbours_A": {"Rh": [1.95, 2.01, 2.16], "Ta": [2.17, 2.25, 2.38]}, "next_atom_beyond_those_A": 2.71, "Voronoi_volume_A3": 9.9, "Bader_charge_e": -0.51}, "over_the_lowest_form_eV": {"r²SCAN": 0.69}}, {"form": "G", "B": {"height_A": -0.04, "neighbours_A": {"Rh": [1.93, 2.08, 2.08], "Ta": [2.15, 2.29, 2.5, 2.57]}, "next_atom_beyond_those_A": 3.12, "Voronoi_volume_A3": 9.9, "Bader_charge_e": -0.47}, "over_the_lowest_form_eV": {"r²SCAN": 0.74}}, {"form": "H", "B": {"height_A": -0.13, "neighbours_A": {"Rh": [1.93, 1.98, 2.07], "Ta": [2.22, 2.26, 2.3]}, "next_atom_beyond_those_A": 3.07, "Voronoi_volume_A3": 9.6, "Bader_charge_e": -0.36}, "over_the_lowest_form_eV": {"r²SCAN": 0.8}}, {"form": "I", "B": {"height_A": -0.02, "neighbours_A": {"Rh": [1.98, 2.05, 2.06], "Ta": [2.19, 2.24, 2.33]}, "next_atom_beyond_those_A": 2.71, "Voronoi_volume_A3": 9.7, "Bader_charge_e": -0.55}, "over_the_lowest_form_eV": {"r²SCAN": 0.85}}, {"form": "J", "B": {"height_A": -0.2, "neighbours_A": {"Rh": [1.91, 1.99, 2.09], "Ta": [2.18, 2.31, 2.33]}, "next_atom_beyond_those_A": 3.0, "Voronoi_volume_A3": 9.9, "Bader_charge_e": -0.28}, "over_the_lowest_form_eV": {"r²SCAN": 1.17}}], "lowest_form_over_the_lowest_state_of_B_here_eV": {"r²SCAN": 0.0, "PBEsol": 0.0, "RPBE": 0.0}, "main_hops": [{"hop": 1, "between_forms": ["I", "F"], "atoms_that_move_A": [["B", 2.54]], "B_at_the_top": {"height_A": -0.28, "neighbours_A": {"Rh": [1.89, 2.01, 2.04], "Ta": [2.12, 2.24]}, "next_atom_beyond_those_A": 2.97, "Voronoi_volume_A3": 10.1, "Bader_charge_e": -0.14}, "top_over_its_two_ends_eV": {"r²SCAN": [0.47, 0.63]}, "top_over_the_lowest_form_eV": {"r²SCAN": 1.32}}, {"hop": 2, "between_forms": ["B", "C"], "atoms_that_move_A": [["B", 2.63]], "B_at_the_top": {"height_A": -2.14, "neighbours_A": {"Rh": [1.87, 1.9, 2.2, 2.21, 2.28, 2.29]}, "next_atom_beyond_those_A": 2.91, "Voronoi_volume_A3": 9.4, "Bader_charge_e": 0.43}, "top_over_its_two_ends_eV": {"r²SCAN": [1.26, 1.23]}, "top_over_the_lowest_form_eV": {"r²SCAN": 1.38}}, {"hop": 3, "between_forms": ["H", "G"], "atoms_that_move_A": [["B", 2.42]], "B_at_the_top": {"height_A": -0.22, "neighbours_A": {"Rh": [1.9, 1.93, 2.32, 2.49], "Ta": [2.16, 2.2]}, "next_atom_beyond_those_A": 2.81, "Voronoi_volume_A3": 9.9, "Bader_charge_e": -0.18}, "top_over_its_two_ends_eV": {"r²SCAN": [0.75, 0.81]}, "top_over_the_lowest_form_eV": {"r²SCAN": 1.55}}, {"hop": 4, "between_forms": ["D", "C"], "atoms_that_move_A": [["B", 2.61]], "B_at_the_top": {"height_A": -2.21, "neighbours_A": {"Rh": [1.86, 1.9, 2.14, 2.23, 2.31, 2.32]}, "next_atom_beyond_those_A": 2.96, "Voronoi_volume_A3": 9.4, "Bader_charge_e": 0.46}, "top_over_its_two_ends_eV": {"r²SCAN": [1.25, 1.41]}, "top_over_the_lowest_form_eV": {"r²SCAN": 1.57}}, {"hop": 5, "between_forms": ["E", "G"], "atoms_that_move_A": [["B", 2.58]], "B_at_the_top": {"height_A": -0.3, "neighbours_A": {"Rh": [1.89, 1.93, 2.39, 2.39], "Ta": [2.16, 2.2]}, "next_atom_beyond_those_A": 2.8, "Voronoi_volume_A3": 10.0, "Bader_charge_e": -0.13}, "top_over_its_two_ends_eV": {"r²SCAN": [1.02, 0.86]}, "top_over_the_lowest_form_eV": {"r²SCAN": 1.6}}, {"hop": 6, "between_forms": ["B", "D"], "atoms_that_move_A": [["B", 2.79]], "B_at_the_top": {"height_A": -2.16, "neighbours_A": {"Rh": [1.87, 1.91, 2.12, 2.16, 2.34, 2.37]}, "next_atom_beyond_those_A": 2.89, "Voronoi_volume_A3": 9.4, "Bader_charge_e": 0.45}, "top_over_its_two_ends_eV": {"r²SCAN": [1.55, 1.36]}, "top_over_the_lowest_form_eV": {"r²SCAN": 1.68}}, {"hop": 7, "between_forms": ["I", "J"], "atoms_that_move_A": [["B", 2.0]], "B_at_the_top": {"height_A": -0.24, "neighbours_A": {"Rh": [1.92, 1.97, 2.02], "Ta": [2.14, 2.22]}, "next_atom_beyond_those_A": 3.0, "Voronoi_volume_A3": 10.2, "Bader_charge_e": -0.14}, "top_over_its_two_ends_eV": {"r²SCAN": [0.89, 0.58]}, "top_over_the_lowest_form_eV": {"r²SCAN": 1.74}}], "lowest_route_along_[-101]": {"hops_in_a_repeat": 3, "repeat_A": {"[-101]": 5.37, "[1-21]": 0.0}, "highest_hop": 6, "migration_barrier_eV": {"r²SCAN": 1.68, "PBEsol": 1.69, "RPBE": 1.56}}, "lowest_route_along_[1-21]": {"hops_in_a_repeat": 7, "repeat_A": {"[-101]": 6.72, "[1-21]": 6.98}, "highest_hop": 7, "migration_barrier_eV": {"r²SCAN": 1.74, "PBEsol": 1.69, "RPBE": 1.63}}}], "result": {"in the perfect crystal": {"carried_in_r²SCAN_by": "B as an interstitial", "activation_energy_eV": {"r²SCAN": 2.17, "PBEsol": 2.31, "RPBE": 2.04}}, "along [-101]": {"carried_in_r²SCAN_by": "B as an interstitial", "activation_energy_eV": {"r²SCAN": 1.68, "PBEsol": 1.69, "RPBE": 1.56}}, "along [1-21]": {"carried_in_r²SCAN_by": "B as an interstitial", "activation_energy_eV": {"r²SCAN": 1.74, "PBEsol": 1.69, "RPBE": 1.63}}, "segregation_energy_eV_negative_if_bound": {"r²SCAN": -0.25, "PBEsol": -0.28, "RPBE": -0.25}, "easiest_top_over_the_lowest_state_in_the_perfect_crystal_eV": {"r²SCAN": 1.43, "PBEsol": 1.4, "RPBE": 1.3}, "easiest_direction_less_the_perfect_crystal_eV": {"r²SCAN": -0.49, "PBEsol": -0.62, "RPBE": -0.49}, "agreement": "The methods agree on the sign. In r²SCAN, PBEsol and RPBE the activation energy is lower along the interface. They span 0.13 eV, or 21% of the largest.", "with_the_segregation_energy_counted": {"about": "That difference plus the segregation energy is the change in the activation energy of the flux of B, while it's dilute and in equilibrium with the perfect crystal. A strongly bound one soon fills its sites, and then gains less.", "easiest_direction_less_the_perfect_crystal_eV": {"r²SCAN": -0.74, "PBEsol": -0.91, "RPBE": -0.74}, "agreement": "The methods agree on the sign. In r²SCAN, PBEsol and RPBE that flux has a lower activation energy along the interface. They span 0.17 eV, or 19% of the largest."}, "log10_rates": {"about": "The common logarithm of (kT/h) exp(−E/kT), per second, with that activation energy as E. The prefactor is assumed, and entropies and correlation are left out, so it may be off by a few powers of ten.", "at_100_C": {"easiest direction": {"r²SCAN": -9.8, "PBEsol": -9.9, "RPBE": -8.2, "spread": 1.7}, "perfect crystal": {"r²SCAN": -16.4, "PBEsol": -18.3, "RPBE": -14.7, "spread": 3.6}}, "at_400_C": {"easiest direction": {"r²SCAN": 0.6, "PBEsol": 0.5, "RPBE": 1.5, "spread": 1.0}, "perfect crystal": {"r²SCAN": -3.1, "PBEsol": -4.1, "RPBE": -2.1, "spread": 2.0}}}}, "structures": {"of": "B as an interstitial, at the interface, relaxed in r²SCAN", "cell_A": [[-4.0309, 6.9817, 0.0], [-6.7181, -6.9817, 0.0], [-1.6862, 0.5122, 24.852]], "interface_at_z_A": 12.43, "symbols": "Rh Rh Rh Rh Rh Rh Ta Ta Ta Ta Ta Rh Rh Rh Rh Rh Rh Ta Ta Ta Ta Ta Rh Rh Rh Rh Rh Rh Rh Rh Rh Rh Rh Rh Rh Rh Rh Rh Rh Rh Rh Rh Rh Rh Rh Rh Rh Rh Rh Rh Rh Rh Rh Rh Rh Rh Rh Rh Ta Ta Ta Ta Ta Ta Ta Ta Ta Ta Ta Ta Ta Ta Ta Rh Rh Rh Rh Rh Rh Rh Rh Rh Rh Rh Rh Rh Rh Rh Rh Rh Rh Rh Rh Rh Rh Rh Rh Rh Rh Rh Rh Rh Rh Rh Rh Rh Rh Rh Rh Ta Ta Ta Ta Ta Ta Ta Ta Ta Ta Ta Ta Ta Ta Ta B", "lowest_form_A": [[-6.14, 2.27, 22.87], [-1.98, 4.61, 22.89], [-3.42, 6.97, 22.97], [-4.62, 4.54, 22.84], [-0.7, 6.81, 22.94], [-3.37, 2.2, 22.88], [-5.62, 4.93, 20.62], [-2.61, 3.49, 20.65], [-4.97, 2.07, 20.65], [-2.05, 0.76, 20.64], [-3.1, 6.23, 20.65], [-0.76, 2.27, 22.87], [3.39, 4.61, 22.89], [1.96, 6.97, 22.97], [0.76, 4.54, 22.84], [4.68, 6.81, 22.94], [2.01, 2.2, 22.88], [-0.24, 4.93, 20.62], [2.76, 3.49, 20.65], [0.41, 2.07, 20.65], [3.33, 0.76, 20.64], [2.27, 6.23, 20.65], [-3.05, 0.98, 0.31], [-4.36, 3.28, 0.26], [-0.37, 5.62, 0.3], [-1.66, 3.26, 0.29], [-3.03, 5.59, 0.29], [-0.35, 0.93, 0.28], [-1.7, 0.17, 2.47], [-3.04, 2.51, 2.47], [-4.38, 4.82, 2.47], [-0.34, 2.5, 2.47], [-1.69, 4.82, 2.47], [-4.38, 0.17, 2.47], [-4.38, 6.37, 4.66], [-1.7, 1.72, 4.66], [-3.04, 4.04, 4.66], [-4.38, 1.72, 4.66], [-0.36, 4.04, 4.65], [-1.69, 6.37, 4.65], [-3.04, 5.59, 6.84], [-0.35, 0.94, 6.84], [-1.71, 3.28, 6.84], [-3.04, 0.94, 6.85], [-4.38, 3.26, 6.85], [-0.36, 5.59, 6.83], [-1.72, 4.84, 9.04], [-4.39, 0.18, 9.04], [-0.45, 2.46, 9.0], [-0.34, 7.12, 9.04], [-3.07, 2.48, 9.08], [-4.37, 4.78, 9.02], [-0.4, 4.12, 11.42], [-1.71, 6.44, 11.26], [-4.49, 1.73, 11.36], [-4.38, 6.28, 11.24], [-1.78, 1.65, 11.34], [-2.97, 3.99, 11.34], [-4.6, 7.08, 13.57], [-1.65, 5.58, 13.6], [-4.1, 4.26, 13.56], [-1.1, 2.84, 13.58], [-3.45, 1.4, 13.6], [-3.12, 6.32, 15.93], [-5.54, 4.91, 15.94], [-2.6, 3.53, 15.94], [-4.98, 2.13, 15.95], [-2.03, 0.73, 15.94], [-1.66, 5.6, 18.28], [-4.08, 4.21, 18.27], [-1.1, 2.8, 18.29], [-3.52, 1.42, 18.28], [-4.6, 7.0, 18.29], [2.32, 0.98, 0.31], [1.01, 3.28, 0.26], [5.0, 5.62, 0.3], [3.71, 3.26, 0.29], [2.35, 5.59, 0.29], [5.02, 0.93, 0.29], [3.68, 0.17, 2.47], [2.34, 2.51, 2.47], [0.99, 4.82, 2.47], [5.03, 2.5, 2.47], [3.68, 4.82, 2.47], [0.99, 0.17, 2.47], [0.99, 6.38, 4.66], [3.68, 1.72, 4.66], [2.34, 4.04, 4.66], [0.99, 1.72, 4.65], [5.03, 4.04, 4.66], [3.68, 6.38, 4.66], [2.35, 5.6, 6.83], [5.02, 0.94, 6.85], [3.68, 3.27, 6.84], [2.33, 0.93, 6.83], [0.99, 3.26, 6.81], [5.03, 5.59, 6.84], [3.7, 4.84, 9.04], [0.97, 0.14, 9.03], [5.01, 2.51, 9.05], [5.03, 7.12, 9.04], [2.41, 2.43, 9.0], [1.01, 4.89, 8.95], [5.03, 4.06, 11.32], [3.66, 6.42, 11.26], [0.84, 1.63, 11.42], [1.02, 6.32, 11.24], [3.65, 1.64, 11.34], [2.47, 4.01, 11.45], [0.76, 7.09, 13.57], [3.75, 5.59, 13.59], [1.27, 4.28, 13.63], [4.29, 2.86, 13.57], [1.94, 1.41, 13.62], [2.25, 6.32, 15.93], [-0.18, 4.92, 15.96], [2.79, 3.53, 15.95], [0.39, 2.13, 15.96], [3.34, 0.73, 15.96], [3.72, 5.61, 18.28], [1.29, 4.21, 18.27], [4.28, 2.81, 18.29], [1.85, 1.42, 18.29], [0.78, 7.0, 18.3], [1.0, 3.27, 10.17]], "top_of_the_easiest_route_A": [[-6.14, 2.27, 22.87], [-1.98, 4.61, 22.89], [-3.42, 6.97, 22.97], [-4.62, 4.54, 22.84], [-0.7, 6.81, 22.94], [-3.37, 2.2, 22.88], [-5.62, 4.93, 20.62], [-2.61, 3.49, 20.65], [-4.97, 2.07, 20.65], [-2.05, 0.76, 20.64], [-3.1, 6.23, 20.65], [-0.76, 2.27, 22.87], [3.39, 4.61, 22.89], [1.96, 6.97, 22.97], [0.76, 4.54, 22.84], [4.68, 6.81, 22.94], [2.01, 2.2, 22.88], [-0.24, 4.93, 20.62], [2.76, 3.49, 20.65], [0.41, 2.07, 20.65], [3.33, 0.76, 20.64], [2.27, 6.23, 20.65], [-3.08, 0.98, 0.3], [-4.39, 3.28, 0.25], [-0.39, 5.62, 0.3], [-1.69, 3.26, 0.28], [-3.05, 5.58, 0.29], [-0.38, 0.93, 0.28], [-1.74, 0.17, 2.46], [-3.08, 2.5, 2.46], [-4.42, 4.82, 2.46], [-0.38, 2.5, 2.46], [-1.74, 4.82, 2.47], [-4.43, 0.16, 2.47], [-4.44, 6.36, 4.62], [-1.76, 1.72, 4.63], [-3.1, 4.04, 4.65], [-4.45, 1.71, 4.64], [-0.41, 4.04, 4.66], [-1.75, 6.37, 4.65], [-3.12, 5.58, 6.83], [-0.37, 0.98, 6.71], [-1.78, 3.26, 6.83], [-3.11, 0.94, 6.8], [-4.47, 3.24, 6.84], [-0.43, 5.59, 6.85], [-1.81, 4.8, 9.03], [-4.53, 0.15, 9.12], [-0.46, 2.5, 8.99], [-0.48, 7.12, 9.04], [-3.17, 2.46, 9.04], [-4.46, 4.74, 9.02], [-0.58, 3.94, 11.28], [-2.08, 6.37, 11.24], [-4.72, 1.72, 11.44], [-4.77, 6.21, 11.24], [-2.0, 1.56, 11.38], [-3.19, 3.94, 11.27], [-4.44, 7.11, 13.55], [-1.5, 5.63, 13.53], [-4.02, 4.29, 13.56], [-1.01, 2.86, 13.56], [-3.39, 1.48, 13.66], [-3.03, 6.34, 15.92], [-5.42, 4.91, 16.03], [-2.52, 3.55, 15.93], [-4.93, 2.13, 15.98], [-1.96, 0.75, 15.96], [-1.62, 5.62, 18.27], [-4.04, 4.22, 18.29], [-1.06, 2.81, 18.28], [-3.49, 1.43, 18.3], [-4.56, 7.01, 18.3], [2.3, 0.98, 0.31], [0.99, 3.28, 0.26], [4.98, 5.62, 0.3], [3.69, 3.26, 0.28], [2.32, 5.58, 0.29], [5.0, 0.93, 0.28], [3.64, 0.17, 2.48], [2.31, 2.51, 2.47], [0.95, 4.82, 2.48], [4.99, 2.49, 2.45], [3.64, 4.82, 2.46], [0.95, 0.16, 2.46], [0.93, 6.37, 4.66], [3.63, 1.72, 4.66], [2.28, 4.05, 4.66], [0.96, 1.73, 4.61], [4.96, 4.03, 4.65], [3.62, 6.36, 4.65], [2.26, 5.6, 6.88], [4.94, 0.94, 6.86], [3.6, 3.27, 6.86], [2.27, 0.93, 6.83], [0.93, 3.27, 6.84], [4.96, 5.57, 6.79], [3.56, 4.84, 9.1], [0.88, 0.18, 8.97], [4.89, 2.48, 9.06], [5.08, 7.15, 8.8], [2.22, 2.46, 9.03], [0.9, 4.78, 9.04], [4.78, 4.0, 11.33], [2.97, 6.26, 11.79], [0.63, 1.61, 11.33], [0.51, 6.19, 11.31], [3.42, 1.58, 11.33], [2.14, 3.84, 11.27], [0.89, 7.11, 13.62], [3.98, 5.59, 13.83], [1.36, 4.33, 13.57], [4.37, 2.83, 13.58], [1.96, 1.49, 13.54], [2.32, 6.34, 16.01], [-0.11, 4.94, 15.92], [2.84, 3.55, 15.94], [0.45, 2.15, 15.92], [3.38, 0.76, 15.94], [3.75, 5.61, 18.31], [1.32, 4.22, 18.27], [4.3, 2.81, 18.3], [1.88, 1.43, 18.28], [0.8, 7.01, 18.31], [3.95, 6.86, 10.27]]}, "run_times": ["search for forms and paths on the learned potential PET-MAD, 13 runs (108 to 125 atoms): 2 to 2,069 s each on 8 vCPUs (AMD EPYC, Intel Xeon).", "search for forms and paths on the learned potential PET-MAD (125 atoms): 2,752 s on 16 vCPUs (AMD EPYC).", "force constants on the learned potential PET-MAD, from which DFT's optimiser starts, 15 runs (124 to 125 atoms): 38 to 89 s each on 8 vCPUs (AMD EPYC, Intel Xeon).", "r²SCAN relaxations of forms, paths and saddles in the DFT code, 16 runs (124 to 125 atoms): 20 to 155 s each on one H100.", "r²SCAN single point, with a search for lower electronic states, in the DFT code, 21 runs (108 to 125 atoms): 33 to 64 s each on one H100.", "PBEsol stresses of the perfect crystal, for its lattice, in the DFT code (1 atoms): 6 s on 16 vCPUs (AMD EPYC).", "PBEsol single point, with a search for lower electronic states, in the DFT code, 4 runs (124 to 125 atoms): 24 to 26 s each on one H100.", "RPBE stresses of the perfect crystal, for its lattice, in the DFT code (1 atoms): 5 s on 16 vCPUs (AMD EPYC).", "RPBE single point, with a search for lower electronic states, in the DFT code, 4 runs (124 to 125 atoms): 26 to 40 s each on one H100.", "r²SCAN relaxations of forms, paths and saddles in the DFT code, 6 runs (108 to 125 atoms): 263 to 3,509 s each on 8 vCPUs (AMD EPYC, AMD EPYC 9755, Intel Xeon).", "r²SCAN single point, with a search for lower electronic states, in the DFT code, 2 runs (108 to 124 atoms): 39 to 58 s each on one H200.", "PBEsol single point, with a search for lower electronic states, in the DFT code (124 atoms): 27 s on one H200.", "RPBE single point, with a search for lower electronic states, in the DFT code (124 atoms): 33 s on one H200.", "PBEsol single point, with a search for lower electronic states, in the DFT code, 4 runs (108 to 109 atoms): 139 to 710 s each on 8 vCPUs (AMD EPYC, Intel Xeon).", "RPBE single point, with a search for lower electronic states, in the DFT code, 4 runs (108 to 109 atoms): 259 to 417 s each on 8 vCPUs (AMD EPYC, Intel Xeon)."]}